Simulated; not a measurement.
{"series": "On YF₃(010), one Y atom takes 1 of a neutral base", "what_changes": "the ligand", "about": "These values are gathered from the members' own records, and the series may have further members that aren't given here. A pair of members is compared in the methods that have both. The methods disagree on it if two put it in opposite orders, each by more than any stated margin, and it's otherwise too close to tell if one is within that margin. Signs are counted likewise. A percentage is null where the mean size is within the margin. Agreement between methods doesn't show that they're right.", "quantities": [{"quantity": "the energy to take up the last ligand, in eV", "methods_and_checks": ["A model of a step in thermal atomic layer etching. Materials and reagents are varied systematically, so this pair needn't be a known or workable etch. Each value is the energy of its equation's right side less the left, so a large positive one is a very unfavourable step. What isn't in square brackets is a gas. Each gas is the one written molecule, though some would condense or form dimers, as those of Al and Ga do strongly. Plane-wave PAW DFT, with no zero-point terms. Learned potentials proposed the structures, r²SCAN+rVV10 converged them, and any other method is a single point on those. RPBE has no dispersion term, so can put a state that dispersion binds, as it does a large adsorbed molecule, far too high. This sort of step hasn't been checked against measurements on surfaces. With two or more ligands on the atom, one search alone can miss a far lower form. "], "members": [{"member": "CO", "note": "[surface] + CO → [Y with 1 CO].", "r²SCAN+rVV10": -0.46, "HSE06-D3(BJ)": -0.41, "rev-vdW-DF2": -0.38, "RPBE": -0.03, "ωB97M-V": -0.42}, {"member": "NH₃", "note": "[surface] + NH₃ → [Y with 1 NH₃].", "r²SCAN+rVV10": -1.15, "HSE06-D3(BJ)": -1.1, "rev-vdW-DF2": -1.03, "RPBE": -0.56, "ωB97M-V": -1.11}, {"member": "PMe₃", "note": "[surface] + PMe₃ → [Y with 1 PMe₃]. PMe₃ is trimethylphosphine.", "r²SCAN+rVV10": -1.07, "HSE06-D3(BJ)": -1.15, "rev-vdW-DF2": -0.93, "RPBE": -0.13, "ωB97M-V": -1.04}, {"member": "TMEDA", "note": "[surface] + TMEDA → [Y with 1 TMEDA]. TMEDA is tetramethylethylenediamine.", "r²SCAN+rVV10": -1.37, "HSE06-D3(BJ)": -1.29, "rev-vdW-DF2": -1.08, "RPBE": 0.48, "ωB97M-V": -1.42}, {"member": "py", "note": "[surface] + pyridine → [Y with 1 py]. py is pyridine.", "r²SCAN+rVV10": -1.16, "HSE06-D3(BJ)": -1.12, "rev-vdW-DF2": -1.0, "RPBE": -0.18, "ωB97M-V": -1.15}], "agreement": {"margin": 0.03, "all methods but RPBE": {"on_each_member's_sign": {"agree": 5, "disagree": 0}, "on_each_pair's_order": {"agree": 7, "disagree": 1, "too_close_to_tell": 2}}, "all methods": {"on_each_member's_sign": {"agree": 3, "disagree": 1, "too_close_to_tell": 1}, "on_each_pair's_order": {"agree": 3, "disagree": 6, "too_close_to_tell": 1}}, "HSE06-D3(BJ) against r²SCAN+rVV10": {"on_each_member's_sign": {"agree": 5, "disagree": 0}, "on_each_pair's_order": {"agree": 7, "disagree": 1, "too_close_to_tell": 2}, "mean_difference": 0.028, "mean_absolute_difference_as_percent_of_the_mean_size": 5.8, "mean_absolute_difference_in_changes_between_members_as_percent_of_their_mean_size": 17.3}, "rev-vdW-DF2 against r²SCAN+rVV10": {"on_each_member's_sign": {"agree": 5, "disagree": 0}, "on_each_pair's_order": {"agree": 9, "disagree": 0, "too_close_to_tell": 1}, "mean_difference": 0.158, "mean_absolute_difference_as_percent_of_the_mean_size": 15.2, "mean_absolute_difference_in_changes_between_members_as_percent_of_their_mean_size": 24.1}, "ωB97M-V against r²SCAN+rVV10": {"on_each_member's_sign": {"agree": 5, "disagree": 0}, "on_each_pair's_order": {"agree": 9, "disagree": 0, "too_close_to_tell": 1}, "mean_difference": 0.014, "mean_absolute_difference_as_percent_of_the_mean_size": 3.3, "mean_absolute_difference_in_changes_between_members_as_percent_of_their_mean_size": 11.0}, "RPBE against r²SCAN+rVV10": {"on_each_member's_sign": {"agree": 3, "disagree": 1, "too_close_to_tell": 1}, "on_each_pair's_order": {"agree": 5, "disagree": 4, "too_close_to_tell": 1}, "mean_difference": 0.958, "mean_absolute_difference_as_percent_of_the_mean_size": 91.9, "mean_absolute_difference_in_changes_between_members_as_percent_of_their_mean_size": 169.1}}}, {"quantity": "the energy for the atom to leave with its ligands, in eV", "methods_and_checks": ["A model of a step in thermal atomic layer etching. Materials and reagents are varied systematically, so this pair needn't be a known or workable etch. Each value is the energy of its equation's right side less the left, so a large positive one is a very unfavourable step. What isn't in square brackets is a gas. Each gas is the one written molecule, though some would condense or form dimers, as those of Al and Ga do strongly. Plane-wave PAW DFT, with no zero-point terms. Learned potentials proposed the structures, r²SCAN+rVV10 converged them, and any other method is a single point on those. RPBE has no dispersion term, so can put a state that dispersion binds, as it does a large adsorbed molecule, far too high. This sort of step hasn't been checked against measurements on surfaces. With two or more ligands on the atom, one search alone can miss a far lower form. "], "members": [{"member": "CO", "note": "[Y with 1 CO] → [vacancy] + YF₃(CO).", "r²SCAN+rVV10": 6.48, "HSE06-D3(BJ)": 5.87, "rev-vdW-DF2": 5.46, "RPBE": 3.14, "ωB97M-V": 6.58}, {"member": "NH₃", "note": "[Y with 1 NH₃] → [vacancy] + YF₃(NH₃).", "r²SCAN+rVV10": 6.35, "HSE06-D3(BJ)": 5.73, "rev-vdW-DF2": 5.32, "RPBE": 2.95, "ωB97M-V": 6.42}, {"member": "PMe₃", "note": "[Y with 1 PMe₃] → [vacancy] + YF₃(PMe₃).", "r²SCAN+rVV10": 6.39, "HSE06-D3(BJ)": 5.85, "rev-vdW-DF2": 5.35, "RPBE": 2.68, "ωB97M-V": 6.52}, {"member": "TMEDA", "note": "[Y with 1 TMEDA] → [vacancy] + YF₃(TMEDA).", "r²SCAN+rVV10": 5.6, "HSE06-D3(BJ)": 5.05, "rev-vdW-DF2": 4.54, "RPBE": 1.53, "ωB97M-V": 5.76}, {"member": "py", "note": "[Y with 1 py] → [vacancy] + YF₃(py).", "r²SCAN+rVV10": 6.24, "HSE06-D3(BJ)": 5.63, "rev-vdW-DF2": 5.17, "RPBE": 2.52, "ωB97M-V": 6.35}], "agreement": {"margin": 0.03, "all methods but RPBE": {"on_each_member's_sign": {"agree": 5, "disagree": 0}, "on_each_pair's_order": {"agree": 8, "disagree": 0, "too_close_to_tell": 2}}, "all methods": {"on_each_member's_sign": {"agree": 5, "disagree": 0}, "on_each_pair's_order": {"agree": 8, "disagree": 1, "too_close_to_tell": 1}}, "HSE06-D3(BJ) against r²SCAN+rVV10": {"on_each_member's_sign": {"agree": 5, "disagree": 0}, "on_each_pair's_order": {"agree": 9, "disagree": 0, "too_close_to_tell": 1}, "mean_difference": -0.586, "mean_absolute_difference_as_percent_of_the_mean_size": 9.4, "mean_absolute_difference_in_changes_between_members_as_percent_of_their_mean_size": 11.5}, "rev-vdW-DF2 against r²SCAN+rVV10": {"on_each_member's_sign": {"agree": 5, "disagree": 0}, "on_each_pair's_order": {"agree": 9, "disagree": 0, "too_close_to_tell": 1}, "mean_difference": -1.04, "mean_absolute_difference_as_percent_of_the_mean_size": 16.8, "mean_absolute_difference_in_changes_between_members_as_percent_of_their_mean_size": 6.8}, "ωB97M-V against r²SCAN+rVV10": {"on_each_member's_sign": {"agree": 5, "disagree": 0}, "on_each_pair's_order": {"agree": 10, "disagree": 0}, "mean_difference": 0.114, "mean_absolute_difference_as_percent_of_the_mean_size": 1.8, "mean_absolute_difference_in_changes_between_members_as_percent_of_their_mean_size": 11.0}, "RPBE against r²SCAN+rVV10": {"on_each_member's_sign": {"agree": 5, "disagree": 0}, "on_each_pair's_order": {"agree": 9, "disagree": 1}, "mean_difference": -3.65, "mean_absolute_difference_as_percent_of_the_mean_size": 58.7, "mean_absolute_difference_in_changes_between_members_as_percent_of_their_mean_size": 93.2}}}, {"quantity": "the energy of the whole removal from this site, in eV", "methods_and_checks": ["A model of a step in thermal atomic layer etching. Materials and reagents are varied systematically, so this pair needn't be a known or workable etch. Each value is the energy of its equation's right side less the left, so a large positive one is a very unfavourable step. What isn't in square brackets is a gas. Each gas is the one written molecule, though some would condense or form dimers, as those of Al and Ga do strongly. Plane-wave PAW DFT, with no zero-point terms. Learned potentials proposed the structures, r²SCAN+rVV10 converged them, and any other method is a single point on those. RPBE has no dispersion term, so can put a state that dispersion binds, as it does a large adsorbed molecule, far too high. This sort of step hasn't been checked against measurements on surfaces. With two or more ligands on the atom, one search alone can miss a far lower form. "], "members": [{"member": "CO", "note": "[surface] + CO → [vacancy] + YF₃(CO).", "r²SCAN+rVV10": 6.02, "HSE06-D3(BJ)": 5.45, "rev-vdW-DF2": 5.08, "RPBE": 3.11, "ωB97M-V": 6.16}, {"member": "NH₃", "note": "[surface] + NH₃ → [vacancy] + YF₃(NH₃).", "r²SCAN+rVV10": 5.2, "HSE06-D3(BJ)": 4.63, "rev-vdW-DF2": 4.29, "RPBE": 2.39, "ωB97M-V": 5.31}, {"member": "PMe₃", "note": "[surface] + PMe₃ → [vacancy] + YF₃(PMe₃).", "r²SCAN+rVV10": 5.31, "HSE06-D3(BJ)": 4.7, "rev-vdW-DF2": 4.43, "RPBE": 2.55, "ωB97M-V": 5.48}, {"member": "TMEDA", "note": "[surface] + TMEDA → [vacancy] + YF₃(TMEDA).", "r²SCAN+rVV10": 4.23, "HSE06-D3(BJ)": 3.76, "rev-vdW-DF2": 3.46, "RPBE": 2.01, "ωB97M-V": 4.34}, {"member": "py", "note": "[surface] + pyridine → [vacancy] + YF₃(py).", "r²SCAN+rVV10": 5.09, "HSE06-D3(BJ)": 4.51, "rev-vdW-DF2": 4.17, "RPBE": 2.34, "ωB97M-V": 5.2}], "agreement": {"margin": 0.03, "all methods but RPBE": {"on_each_member's_sign": {"agree": 5, "disagree": 0}, "on_each_pair's_order": {"agree": 10, "disagree": 0}}, "all methods": {"on_each_member's_sign": {"agree": 5, "disagree": 0}, "on_each_pair's_order": {"agree": 10, "disagree": 0}}, "HSE06-D3(BJ) against r²SCAN+rVV10": {"on_each_member's_sign": {"agree": 5, "disagree": 0}, "on_each_pair's_order": {"agree": 10, "disagree": 0}, "mean_difference": -0.56, "mean_absolute_difference_as_percent_of_the_mean_size": 10.8, "mean_absolute_difference_in_changes_between_members_as_percent_of_their_mean_size": 7.6}, "rev-vdW-DF2 against r²SCAN+rVV10": {"on_each_member's_sign": {"agree": 5, "disagree": 0}, "on_each_pair's_order": {"agree": 10, "disagree": 0}, "mean_difference": -0.884, "mean_absolute_difference_as_percent_of_the_mean_size": 17.1, "mean_absolute_difference_in_changes_between_members_as_percent_of_their_mean_size": 10.0}, "ωB97M-V against r²SCAN+rVV10": {"on_each_member's_sign": {"agree": 5, "disagree": 0}, "on_each_pair's_order": {"agree": 10, "disagree": 0}, "mean_difference": 0.128, "mean_absolute_difference_as_percent_of_the_mean_size": 2.5, "mean_absolute_difference_in_changes_between_members_as_percent_of_their_mean_size": 3.9}, "RPBE against r²SCAN+rVV10": {"on_each_member's_sign": {"agree": 5, "disagree": 0}, "on_each_pair's_order": {"agree": 10, "disagree": 0}, "mean_difference": -2.69, "mean_absolute_difference_as_percent_of_the_mean_size": 52.0, "mean_absolute_difference_in_changes_between_members_as_percent_of_their_mean_size": 37.9}}}, {"quantity": "the energy of the whole removal from the bulk crystal, in eV", "methods_and_checks": ["A model of a step in thermal atomic layer etching. Materials and reagents are varied systematically, so this pair needn't be a known or workable etch. Each value is the energy of its equation's right side less the left, so a large positive one is a very unfavourable step. What isn't in square brackets is a gas. Each gas is the one written molecule, though some would condense or form dimers, as those of Al and Ga do strongly. Plane-wave PAW DFT, with no zero-point terms. Learned potentials proposed the structures, r²SCAN+rVV10 converged them, and any other method is a single point on those. RPBE has no dispersion term, so can put a state that dispersion binds, as it does a large adsorbed molecule, far too high. This sort of step hasn't been checked against measurements on surfaces. With two or more ligands on the atom, one search alone can miss a far lower form. "], "members": [{"member": "CO", "note": "[Y's share of the crystal] + CO → YF₃(CO).", "r²SCAN+rVV10": 4.27, "HSE06-D3(BJ)": 3.98, "rev-vdW-DF2": 3.6, "RPBE": 2.22, "ωB97M-V": 4.32}, {"member": "NH₃", "note": "[Y's share of the crystal] + NH₃ → YF₃(NH₃).", "r²SCAN+rVV10": 3.45, "HSE06-D3(BJ)": 3.16, "rev-vdW-DF2": 2.81, "RPBE": 1.5, "ωB97M-V": 3.48}, {"member": "PMe₃", "note": "[Y's share of the crystal] + PMe₃ → YF₃(PMe₃).", "r²SCAN+rVV10": 3.56, "HSE06-D3(BJ)": 3.23, "rev-vdW-DF2": 2.95, "RPBE": 1.66, "ωB97M-V": 3.64}, {"member": "TMEDA", "note": "[Y's share of the crystal] + TMEDA → YF₃(TMEDA).", "r²SCAN+rVV10": 2.48, "HSE06-D3(BJ)": 2.29, "rev-vdW-DF2": 1.98, "RPBE": 1.11, "ωB97M-V": 2.5}, {"member": "py", "note": "[Y's share of the crystal] + pyridine → YF₃(py).", "r²SCAN+rVV10": 3.34, "HSE06-D3(BJ)": 3.04, "rev-vdW-DF2": 2.69, "RPBE": 1.45, "ωB97M-V": 3.36}], "agreement": {"margin": 0.03, "all methods but RPBE": {"on_each_member's_sign": {"agree": 5, "disagree": 0}, "on_each_pair's_order": {"agree": 10, "disagree": 0}}, "all methods": {"on_each_member's_sign": {"agree": 5, "disagree": 0}, "on_each_pair's_order": {"agree": 10, "disagree": 0}}, "HSE06-D3(BJ) against r²SCAN+rVV10": {"on_each_member's_sign": {"agree": 5, "disagree": 0}, "on_each_pair's_order": {"agree": 10, "disagree": 0}, "mean_difference": -0.28, "mean_absolute_difference_as_percent_of_the_mean_size": 8.2, "mean_absolute_difference_in_changes_between_members_as_percent_of_their_mean_size": 7.6}, "rev-vdW-DF2 against r²SCAN+rVV10": {"on_each_member's_sign": {"agree": 5, "disagree": 0}, "on_each_pair's_order": {"agree": 10, "disagree": 0}, "mean_difference": -0.614, "mean_absolute_difference_as_percent_of_the_mean_size": 18.0, "mean_absolute_difference_in_changes_between_members_as_percent_of_their_mean_size": 10.0}, "ωB97M-V against r²SCAN+rVV10": {"on_each_member's_sign": {"agree": 5, "disagree": 0}, "on_each_pair's_order": {"agree": 10, "disagree": 0}, "mean_difference": 0.04, "mean_absolute_difference_as_percent_of_the_mean_size": 1.2, "mean_absolute_difference_in_changes_between_members_as_percent_of_their_mean_size": 3.9}, "RPBE against r²SCAN+rVV10": {"on_each_member's_sign": {"agree": 5, "disagree": 0}, "on_each_pair's_order": {"agree": 10, "disagree": 0}, "mean_difference": -1.83, "mean_absolute_difference_as_percent_of_the_mean_size": 53.6, "mean_absolute_difference_in_changes_between_members_as_percent_of_their_mean_size": 37.4}}}]}